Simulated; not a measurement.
{"subject": "Segregation of Ge to the Σ11 (113)[1-10] symmetric tilt boundary of Rh (fcc)", "series": ["Guests at the Σ11 (113)[1-10] symmetric tilt boundary of Rh (fcc), in which the guest changes", "Ge at the grain boundaries of Rh (fcc), in which the boundary changes", "Ge at the Σ11 (113)[1-10] symmetric tilt boundary of fcc metals, in which the host changes"], "method": "Plane-wave PAW r²SCAN, at a cutoff of 450 eV, with no spin–orbit coupling, zero-point energy or entropy. The periodic cell has 168 sites and one guest for every 0.84 nm² of the boundary, 8.9 Å from its images. Its size is fixed, and its second boundary, whose atoms are held, is 13.9 Å away. The learned potential PET-MAD proposed forms at the boundary from 19 starts. r²SCAN relaxed 4 of those forms, mostly the likeliest to be lowest. The perfect crystal, in a cell of 108 sites, was searched likewise. The starts had the guest both on sites and in holes, and an atom that it replaces goes to the perfect crystal. A guest beside a vacancy wasn't tried, and a large one may lie lower there. Relaxations ran to 0.015 eV/Å, looser than the program's default, on 5 k-points with a Gaussian smearing of 0.25 eV. Each energy is a single point on 24 k-points, at a smearing of 0.15 eV, with a search for lower electronic states, extrapolated to no smearing. In those the program solves a few k-points and interpolates to the rest, which isn't its default, and the search's trials take a coarser mesh. The other cells' meshes are about as dense. The other methods are such single points on r²SCAN's lowest structures, scaled to their own volume of Rh: PBEsol (360 eV, lengths × 0.9943) and RPBE (360 eV, lengths × 1.0142). Neighbours are an element's atoms up to 1.25 times as far as its nearest. A segregation energy is a form's energy less that of the guest's lowest form in the perfect crystal, so a negative one means that the boundary binds it. Whether the guest would dissolve or precipitate isn't tested.", "known_errors": "In our tests on 14 cases in metals, twice the area moved the lowest segregation energy by 0.04 eV on average (6% of the mean size, and at most 0.20 eV), and the change in the work of separation by 0.05 eV on average (5% of the mean size, and at most 0.39 eV). Harder searches on other potentials found a form over 0.05 eV lower, in the bulk or at the boundary, in none of 40 random cases, and on the faces in 1 of 40.", "lab_check": "This sort missed its lab check, of segregation energies in metals. Differences between guests' enthalpies in one metal were off by 0.43 eV, or 139% of their measured size. The median of three of our higher-energy boundaries stood for a polycrystal. Ours is the lowest site's energy at 0 K, while a measurement is made hot, and averages over many sites.", "clean_boundary": {"method": "r²SCAN", "crystal": "fcc", "sigma": 11, "disorientation_deg": 50.48, "energy_J_m2": 0.515, "excess_volume_A": 0.12, "work_of_separation_J_m2": 4.86, "roomiest_hole_radius_A": 2.05, "roomiest_hole_radius_in_the_bulk_A": 1.9, "repeat_in_coincidence_cells": 1, "found_by": "A search of 3,020 trials on interatomic potentials, ranked by the learned PET-MAD, varied the grains' slide, the boundary's number of atoms and its repeat, at the crystal's composition. r²SCAN relaxed the lowest candidates, and this is the lowest of those that ended soundly, or the simplest that ties with it."}, "in_the_perfect_crystal": [{"form": "in place of Rh", "r²SCAN": {"site_without_the_guest": {"neighbours": "12 Rh at a mean 2.69 Å", "Voronoi_volume_A3": 13.7}, "guest_to_neighbours_A": {"Rh": [2.68, 2.68, 2.68, 2.68, 2.68, 2.68, 2.68, 2.68, 2.68, 2.68, 2.68, 2.69]}, "guest_Voronoi_volume_A3": 13.7, "largest_move_of_the_host_A": 0.01, "guest_Bader_charge_e": 0.46}}], "at_the_boundary": [{"form": "in place of Rh, 1.3 Å from the plane", "such_places_per_nm2": 16.7, "r²SCAN": {"site_without_the_guest": {"neighbours": "11 Rh at a mean 2.67 Å", "Voronoi_volume_A3": 14.1}, "guest_to_neighbours_A": {"Rh": [2.47, 2.63, 2.63, 2.63, 2.63, 2.64, 2.69, 2.69, 2.76, 2.76, 2.78]}, "guest_Voronoi_volume_A3": 13.9, "largest_move_of_the_host_A": 0.09, "guest_Bader_charge_e": 0.47, "segregation_energy_eV": -0.3}}, {"form": "in place of Rh, on the plane (the roomiest site)", "such_places_per_nm2": 8.35, "r²SCAN": {"site_without_the_guest": {"neighbours": "12 Rh at a mean 2.73 Å", "Voronoi_volume_A3": 14.5}, "guest_to_neighbours_A": {"Rh": [2.68, 2.68, 2.68, 2.69, 2.7, 2.7, 2.71, 2.71, 2.79, 2.79, 2.79, 2.79]}, "guest_Voronoi_volume_A3": 14.5, "largest_move_of_the_host_A": 0.03, "guest_Bader_charge_e": 0.42, "segregation_energy_eV": -0.03}}, {"form": "in place of Rh, 3.5 Å from the plane (the tightest site)", "such_places_per_nm2": 16.7, "r²SCAN": {"site_without_the_guest": {"neighbours": "12 Rh at a mean 2.68 Å", "Voronoi_volume_A3": 13.6}, "guest_to_neighbours_A": {"Rh": [2.65, 2.65, 2.66, 2.66, 2.66, 2.67, 2.68, 2.69, 2.69, 2.71, 2.71, 2.72]}, "guest_Voronoi_volume_A3": 13.6, "largest_move_of_the_host_A": 0.01, "guest_Bader_charge_e": 0.47, "segregation_energy_eV": 0.0}}, {"form": "in place of Rh, 2.3 Å from the plane", "such_places_per_nm2": 16.7, "r²SCAN": {"site_without_the_guest": {"neighbours": "12 Rh at a mean 2.69 Å", "Voronoi_volume_A3": 13.8}, "guest_to_neighbours_A": {"Rh": [2.62, 2.63, 2.63, 2.68, 2.68, 2.71, 2.71, 2.72, 2.72, 2.72, 2.72, 2.72]}, "guest_Voronoi_volume_A3": 13.7, "largest_move_of_the_host_A": 0.02, "guest_Bader_charge_e": 0.46, "segregation_energy_eV": 0.06}}], "lowest_form": {"segregation_energy_eV": {"r²SCAN": -0.3, "PBEsol": -0.32, "RPBE": -0.28}, "agreement": "The methods agree on the sign. In r²SCAN, PBEsol and RPBE the boundary binds the guest. They span 0.04 eV, or 12% of the largest."}, "cohesion": {"method": "The cell is parted at the weakest cut that was found for the clean boundary (others may be as weak) by 13 Å of vacuum, with a dipole correction, and relaxed. The change in the work of separation is the guest's energy on the faces less that in its lowest form at the boundary (Rice and Wang's measure), so a positive one strengthens it and a negative one embrittles it. This is ideal brittle parting, with no plasticity, and it matters only as far as the guest gathers there. r²SCAN relaxed 3 of the potential's forms on the faces.", "lab_check": "This sort passed its lab check, of the sign of a guest's effect on cohesion in metals. Most of those measurements are loose, and the size of the change is unchecked.", "with_the_guest_in_its_lowest_form_on_or_just_under_either_face": {"form": "added, 1.0 Å beyond the outermost plane of a face", "r²SCAN": {"guest_to_neighbours_A": {"Rh": [2.47, 2.47, 2.54, 2.54, 2.61]}, "largest_move_of_the_host_A": 0.12, "guest_Bader_charge_e": 0.31, "change_in_work_function_eV": 0.05, "segregation_energy_eV": -1.38}, "change_in_work_of_separation_eV_per_guest": {"r²SCAN": -1.09, "PBEsol": -1.11, "RPBE": -0.96}, "at_this_coverage": {"r²SCAN": {"J_m2": -0.21, "percent_of_the_clean_work": -4.3}}, "agreement": "The methods agree on the sign. In r²SCAN, PBEsol and RPBE it lowers the work of separation of the boundary. They span 0.15 eV, or 14% of the largest."}, "with_the_guest_left_where_that_cut_finds_it": {"form": "in place of Rh, in the outermost plane of a face", "r²SCAN": {"site_without_the_guest": {"neighbours": "7 Rh at a mean 2.63 Å"}, "guest_to_neighbours_A": {"Rh": [2.57, 2.57, 2.6, 2.6, 2.62, 2.67, 2.67]}, "largest_move_of_the_host_A": 0.05, "guest_Bader_charge_e": 0.28, "change_in_work_function_eV": -0.04, "segregation_energy_eV": -1.28}, "change_in_work_of_separation_eV_per_guest": {"r²SCAN": -0.98, "PBEsol": -1.03, "RPBE": -0.87}, "at_this_coverage": {"r²SCAN": {"J_m2": -0.19, "percent_of_the_clean_work": -3.9}}, "agreement": "The methods agree on the sign. In r²SCAN, PBEsol and RPBE it lowers the work of this parting, which isn't the easiest. They span 0.16 eV, or 16% of the largest."}}, "structure": {"about": "The lowest form at the boundary, relaxed in r²SCAN, in Å, from the guest outwards. The boundary is normal to z.", "cell": [[9.406, 4.457, 0.0], [0.0, 8.913, 0.0], [0.0, 0.0, 27.75]], "atoms": "Ge 0.00 0.00 0.00; Rh 0.00 0.03 2.47; Rh 1.34 2.02 -1.03; Rh -1.34 2.02 -1.03; Rh 0.00 -2.43 -1.03; Rh -1.34 -0.42 -2.23; Rh 1.34 -0.42 -2.23; Rh 2.69 -0.01 0.02; Rh -2.69 -0.01 0.02; Rh 1.36 -2.02 1.28; Rh -1.37 -2.03 1.28; Rh 0.00 2.46 1.29; Rh 2.69 0.01 2.56; Rh -2.70 0.01 2.56; Rh 0.00 1.62 -3.35; Rh -2.69 -2.43 -1.05; Rh 2.68 -2.43 -1.05; Rh 2.69 2.42 1.29; Rh -2.69 2.42 1.29; Rh 0.00 -2.42 3.60; Rh 1.34 2.02 3.61; Rh -1.34 2.02 3.61; Rh 0.00 -0.81 -4.50; Rh -2.69 1.62 -3.36; Rh 2.69 1.62 -3.36; Rh -1.34 -2.84 -3.36; Rh 1.34 -2.84 -3.36; Rh 0.00 4.03 -2.21; Rh 4.03 -0.41 -2.22; Rh -4.03 -0.41 -2.22; Rh -4.03 2.02 -1.04; Rh 4.03 2.02 -1.04; Rh -1.35 -4.45 0.02; Rh 1.35 4.46 0.02; Rh 4.03 -2.03 1.29; Rh -4.04 -2.03 1.29; Rh 1.34 -0.41 4.79; Rh -1.34 -0.41 4.79; Rh 2.68 -2.43 3.61; Rh -2.68 -2.43 3.62; Rh -1.35 -4.45 2.56; Rh 1.34 4.47 2.56; Rh -2.69 -0.82 -4.52; Rh 2.69 -0.82 -4.52; Rh 2.69 4.05 -2.23; Rh 4.03 2.03 3.61; Rh -4.03 2.03 3.61; Rh -1.34 1.21 -5.65; Rh 1.34 1.21 -5.65; Rh -1.34 3.64 -4.50; Rh 1.35 3.64 -4.50; Rh -4.03 -2.84 -3.36; Rh -2.69 -4.87 -2.23; Rh -4.03 -4.45 0.02; Rh 4.03 4.46 0.02; Rh 0.00 1.62 5.93; Rh 0.00 4.04 4.79; Rh 4.03 -0.41 4.79; Rh -4.03 -0.41 4.79; Rh 0.00 -3.25 -5.65; Rh -4.03 -4.45 2.55; Rh 4.03 4.46 2.55; Rh 1.34 -2.84 5.93; Rh -1.34 -2.84 5.93; Rh 2.69 1.62 5.93; Rh -2.69 1.62 5.93; Rh 2.69 4.04 4.80; Rh 1.34 -1.22 -6.80; Rh -1.34 -1.22 -6.80; Rh 4.03 1.21 -5.65; Rh -4.03 1.21 -5.65; Rh -2.69 -3.25 -5.66; Rh 4.03 3.64 -4.51; Rh 0.00 -0.81 7.07; Rh -2.69 -4.87 4.80; Rh 0.00 3.23 -6.80; Rh -2.68 -0.81 7.07; Rh 2.69 -0.81 7.07; Rh -4.03 -2.84 5.93; Rh 0.00 0.80 -7.94; Rh 2.69 3.23 -6.80; Rh 4.03 -1.22 -6.79; Rh -4.03 -1.22 -6.79; Rh 4.03 6.07 -3.36; Rh -4.03 -5.27 -4.51; Rh -1.34 3.65 7.08; Rh 1.34 3.65 7.08; Rh 1.34 1.21 8.22; Rh -1.34 1.21 8.22; Rh 2.69 0.80 -7.94; Rh -2.69 0.80 -7.95; Rh 2.69 5.66 -5.65; Rh 0.00 -3.24 8.22; Rh -1.34 -3.66 -7.94; Rh 1.34 -3.66 -7.94; Rh 4.03 3.64 7.08; Rh 0.00 -1.62 -9.08; Rh 4.03 1.21 8.22; Rh -4.03 1.21 8.22; Rh -2.69 -3.25 8.22; Rh -2.69 -5.68 -6.80; Rh 4.03 6.08 5.93; Rh 1.34 -1.22 9.37; Rh -1.34 -1.22 9.37; Rh -1.34 2.83 -9.08; Rh 1.35 2.83 -9.08; Rh -2.69 -1.62 -9.08; Rh 2.69 -1.62 -9.08; Rh -4.03 -3.66 -7.94; Rh -4.03 -5.27 7.08; Rh 0.00 3.24 9.37; Rh 4.03 -1.22 9.37; Rh -4.03 -1.22 9.37; Rh 2.69 3.23 9.37; Rh 4.03 2.83 -9.08; Rh 2.69 5.67 8.22; Rh 4.03 5.26 -7.94; Rh 1.34 0.40 -10.26; Rh -1.34 0.40 -10.26; Rh 0.00 0.80 10.51; Rh 2.69 0.80 10.51; Rh -2.69 0.80 10.51; Rh -4.03 0.40 -10.26; Rh 4.03 0.40 -10.26; Rh 0.00 -4.06 -10.26; Rh 1.34 -3.65 10.51; Rh -1.34 -3.65 10.51; Rh -2.69 -5.68 9.37; Rh -2.69 -4.06 -10.26; Rh 0.00 2.42 -11.32; Rh -1.34 -2.04 -11.32; Rh 1.34 -2.04 -11.32; Rh -4.03 -6.08 -9.08; Rh 2.69 4.85 -10.26; Rh 0.00 -1.62 11.65; Rh -4.03 -3.65 10.51; Rh -2.69 2.42 -11.32; Rh 2.69 2.42 -11.32; Rh -2.69 -1.62 11.65; Rh 2.69 -1.62 11.65; Rh 1.34 2.84 11.65; Rh -1.34 2.83 11.65; Rh -4.03 -2.04 -11.32; Rh 4.03 -2.04 -11.32; Rh 4.03 5.26 10.51; Rh 0.00 -0.01 -12.59; Rh 4.03 2.84 11.65; Rh -2.69 -0.01 -12.59; Rh 2.69 -0.01 -12.59; Rh 1.34 0.40 12.83; Rh -1.34 0.40 12.83; Rh 1.34 4.44 -12.59; Rh -1.34 -4.47 -12.59; Rh 4.03 0.40 12.83; Rh -4.03 0.40 12.83; Rh 0.00 -4.06 12.83; Rh -2.69 -4.06 12.83; Rh -4.03 -6.08 11.65; Rh 4.03 4.44 -12.59; Rh -4.03 -4.47 -12.59; Rh 2.69 4.85 12.83; Rh 0.00 2.42 -13.86; Rh -1.34 -2.04 -13.86; Rh 1.34 -2.04 -13.86; Rh -2.69 2.42 -13.86; Rh 2.69 2.42 -13.86; Rh -4.03 -2.04 -13.86; Rh 4.03 -2.04 -13.86"}, "run_times": ["relaxations with the learned potential PET-MAD, which propose the guest's sites, 3 runs (108 to 168 atoms): 97 to 162 s each on 16 vCPUs (AMD EPYC, Intel Xeon).", "r²SCAN relaxation, 3 runs (108 to 109 atoms): 100 to 186 s each on 8 vCPUs (AMD EPYC).", "r²SCAN single point, with a search for lower electronic states, in the DFT code, 2 runs (108 to 168 atoms): 33 to 257 s each on one H200.", "r²SCAN single point, with a search for lower electronic states, in the DFT code, 5 runs (108 to 168 atoms): 506 to 2,520 s each on 16 vCPUs (AMD EPYC 9755, Intel Xeon, Intel Xeon 6975P-C).", "PBEsol stresses of the perfect crystal, for its lattice, in the DFT code (1 atoms): 6 s on 16 vCPUs (AMD EPYC).", "PBEsol single point, with a search for lower electronic states, in the DFT code, 2 runs (108 atoms): 144 to 230 s each on 8 vCPUs (AMD EPYC, AMD EPYC 9755).", "RPBE stresses of the perfect crystal, for its lattice, in the DFT code (1 atoms): 5 s on 16 vCPUs (AMD EPYC).", "RPBE single point, with a search for lower electronic states, in the DFT code, 2 runs (108 atoms): 247 to 458 s each on 8 vCPUs (AMD EPYC, AMD EPYC 9755).", "r²SCAN relaxation, 2 runs (168 atoms): 15 to 20 s each on one H200.", "r²SCAN relaxation, 5 runs (168 atoms): 142 to 295 s each on 16 vCPUs (AMD EPYC, Intel Xeon).", "r²SCAN single point, with a search for lower electronic states, in the DFT code, 3 runs (168 to 169 atoms): 72 to 357 s each on one H100.", "PBEsol single point, with a search for lower electronic states, in the DFT code (168 atoms): 1,206 s on 16 vCPUs (Intel Xeon).", "PBEsol single point, with a search for lower electronic states, in the DFT code, 3 runs (168 to 169 atoms): 33 to 56 s each on one H100.", "RPBE single point, with a search for lower electronic states, in the DFT code (168 atoms): 912 s on 16 vCPUs (AMD EPYC).", "RPBE single point, with a search for lower electronic states, in the DFT code, 4 runs (168 to 169 atoms): 42 to 52 s each on one H100.", "r²SCAN relaxation, 4 runs (168 to 169 atoms): 19 to 26 s each on one H100.", "PBEsol single point, with a search for lower electronic states, in the DFT code (168 atoms): 37 s on one H200."]}